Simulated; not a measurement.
{"formula": "Li4MgPoO6", "space_group": "C2", "property": "effective masses", "method": {"name": "r²SCAN without spin–orbit coupling or phonons, as the bare bands' conductivity masses, averaged over each edge's carriers at 300 K", "program": "The DFT code and BoltzTraP2 26.3.1", "known_error": "In our tests against HSE06 with spin–orbit coupling, r²SCAN's mean masses were 8% off for the electrons of 12 semiconductors and 13% off for the holes of nine, which were mostly too light."}, "notes": ["A carrier's mass is the harmonic mean over directions.", "The distance to the next band is the least at one k-point, among the states within 0.1 eV of the edge.", "Spin–orbit coupling on its heavy atoms can change the masses markedly.", "Coordinates of k are in the reciprocal axes of the conventional cell.", "The remaining notes are on the crystal's structure and ground state.", "Nearly all the compounds of Po from which the hull is built are copies of like elements' compounds, so a missing competing phase is likelier than usual."], "caution": "The crystal's structure or ground state is in some doubt; see the notes after the results.", "structure": {"cell": {"a": 5.256, "b": 9.069, "c": 5.208, "beta": 109.88}, "sites": [["Li", "2a", 0, 0, 0], ["Li", "2a", 0, 0.3182, 0], ["Li", "2a", 0, 0.6657, 0], ["Li", "2b", 0, 0.1598, 0.5], ["Mg", "2b", 0, 0.8279, 0.5], ["Po", "2b", 0, 0.4937, 0.5], ["O", "4c", 0.2303, 0.6574, 0.7394], ["O", "4c", 0.2418, 0.4891, 0.2675], ["O", "4c", 0.2519, 0.8366, 0.262]], "relaxed_in": "r²SCAN", "starting_structure": "a guess, made by putting other elements into another crystal's structure, with its cell estimated from like compounds, by learned potentials and a fit to DFT's volumes"}, "values": {"electron_mass_mₑ": 0.77, "electron_masses_by_direction_mₑ": {"at 10° from [101]": 0.62, "along b": 0.73, "at 10° from [10−1]": 1.1}, "electron_density_of_states_mass_mₑ": 0.74, "effective_density_of_conduction_states_at_300_K_per_cm3": 1.6e+19, "conduction_bottom_at": "Γ", "distance_to_the_next_conduction_band_eV": 4.62, "hole_mass_mₑ": 2.5, "hole_masses_by_direction_mₑ": {"at 5° from [101]": 1.3, "along b": 3.4, "at 5° from [10−1]": 6.1}, "hole_density_of_states_mass_mₑ": 3.5, "effective_density_of_valence_states_at_300_K_per_cm3": 1.6e+20, "valence_top_at": "zone-boundary point k = (0, 1, 0)", "distance_to_the_next_valence_band_eV": 0.03}, "ground_state": {"method": "r²SCAN", "program": "dft", "energy_above_hull_meV_per_atom": 0, "magnetic_order": "none"}, "notes_on_the_results": {"notes": ["The remaining notes are on the crystal's structure and ground state.", "Spin–orbit coupling narrows the gap in r²SCAN little, if at all. In our tests on such compounds of Pb, Bi or Po, that gap was typically 20 to 30% narrower than HSE06's, which may itself be too wide."]}, "run_times": {"this_property": ["r²SCAN single point with band energies, 5 runs (12 atoms, 100 k-points): from 13 s (bands at 150 k-points) to 24 s (bands at 320 k-points) on 16 vCPUs (Intel Xeon), summing to 88 s.", "BoltzTraP2, band interpolation and Boltzmann transport (12 atoms, 6 bands, 593 irreducible k-points): 10 s on 4 vCPUs (AMD EPYC).", "Together these used 24 vCPU-minutes."]}}